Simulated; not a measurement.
{"formula": "GePS", "space_group": "Pnna", "property": "orbital make-up of the electronic states", "method": {"name": "r²SCAN+rVV10, with Löwdin's projections of the states", "program": "our DFT code", "known_error": "In our tests on 61 crystals, our DFT code and VASP agreed within 0.05 eV on a centre and 1 point on a share nine times in ten, but another choice of orbitals often changes a share by 10 to 60% of itself, and typically moves a centre by 0.1 eV, or by 0.3 for an early metal's d and 0.7 for a metal's p."}, "notes": ["Our DFT code projects the states on free atoms' orbitals, made orthogonal by Löwdin's method, and our own script averages over energy, so counts and shares are approximate.", "A shell's centre is the mean energy of the middle 80% of its filled states, over all its element's atoms, and its marks are the means around their 10% and 90% points. Its count includes its share of the bonds, so a formally empty shell has one too.", "Energies are from the valence-band top, and states are counted down to −17 eV. A shell may have gaps between its marks, so its centre is a mean and needn't be a level. Weight in a distant band can pull a mark far out, and the centre too.", "The shares of the highest filled and the lowest empty state are means over any states that are degenerate with them. Those within 0.3 eV can differ, since a flatter band nearby can outweigh that state.", "The rest of the states lies in shells that aren't named, such as most elements' outer s, or in no orbital, as between the atoms.", "The remaining notes are on the crystal's structure and ground state.", "The gap in r²SCAN+rVV10 is typically 20 to 30% too narrow, by our tests."], "values": {"filled_shells": {"Ge 4s": {"electrons_per_atom": 1.3, "centre_eV": -9.46, "lower_mark_eV": -14.3, "upper_mark_eV": -4.6}, "Ge 4p": {"electrons_per_atom": 2.3, "centre_eV": null, "lower_mark_eV": null, "upper_mark_eV": -1.6}, "P 3p": {"electrons_per_atom": 3.4, "centre_eV": -2.97, "lower_mark_eV": null, "upper_mark_eV": -0.6}, "S 3p": {"electrons_per_atom": 4.5, "centre_eV": -2.67, "lower_mark_eV": -6.1, "upper_mark_eV": -0.8}}, "shares_within_0.3_eV_of_the_valence_band_top_percent": {"P 3p": 43, "S 3p": 39, "Ge 4p": 8, "Ge 4s": 2, "the rest": 8}, "shares_within_0.3_eV_of_the_conduction_band_bottom_percent": {"P 3p": 31, "Ge 4s": 26, "S 3p": 16, "Ge 4p": 14, "the rest": 13}, "shares_of_the_highest_filled_state_percent": {"P 3p": 53, "S 3p": 29, "Ge 4p": 8, "Ge 4s": 1, "the rest": 9}, "shares_of_the_lowest_empty_state_percent": {"P 3p": 29, "Ge 4s": 24, "Ge 4p": 18, "S 3p": 17, "the rest": 12}}, "structure": {"cell": {"a": 4.857, "b": 9.742, "c": 11.387}, "sites": [["Ge", "4c", 0.25, 0, 0.2337], ["Ge", "4d", 0.701, 0.25, 0.25], ["P", "8e", 0.0892, 0.5808, 0.8665], ["S", "8e", 0.0759, 0.6569, 0.3862]], "relaxed_in": "r²SCAN+rVV10", "starting_structure": "a guess, made by putting other elements into another crystal's structure, and relaxing or resizing it with learned potentials"}, "ground_state": {"method": "r²SCAN+rVV10", "program": "our DFT code", "energy_above_hull_meV_per_atom": 0, "magnetic_order": "none"}, "notes_on_the_results": {"notes": ["Part of Ge 4p lies far down, among the s bands, which pull its lower mark down to −12.8 eV, and can pull its centre too, which comes out at −5.40 eV, so neither is given as a value.", "Part of P 3p lies far down, among the s bands, which pull its lower mark down to −8.2 eV, so that isn't given as a value."]}, "run_times": {"this_property": ["Our DFT code, r²SCAN+rVV10 single point with density of states (24 atoms, 45 k-points, 360-point k-mesh for the density of states): 41 s on 16 vCPUs (AMD EPYC)."]}}